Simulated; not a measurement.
{"series": "Diffusion of the Co interstitial along grain boundaries of CoAl (CsCl type)", "what_changes": "the boundary", "about": "These values are gathered from the members' own records, and the series may have further members that aren't given here. A pair of members is compared in the methods that have both. The methods disagree on it if two put it in opposite orders, each by more than any stated margin, and it's otherwise too close to tell if one is within that margin. Signs are counted likewise. A percentage is null where the mean size is within the margin. Agreement between methods doesn't show that they're right.", "quantities": [{"quantity": "migration barrier in the easiest direction, in eV", "methods_and_checks": ["Each migration barrier counts from the lowest state in its own cell, so a boundary that binds the mover can have a higher one than the crystal and still carry more. A migration barrier leaves out the cost of forming the defect. Antisites weren't sought beside a guest, while one of the host's own defects stands for any small group that was found with that atom less or more. Too few measurements could be compared to pass or fail our migration barriers in conducting compounds. The mean error of r²SCAN was 1.56 eV for 3 loosely measured activation energies of guests in films of TiN (205% of their size, with all of ours too high). Such measurements disagree widely, and a film may have open gaps between its grains."], "members": [{"member": "Σ3 (112)[1-10] symmetric tilt boundary"}, {"member": "Σ5 (310)[001] symmetric tilt boundary"}, {"member": "Σ9 (221)[1-10] symmetric tilt boundary"}]}, {"quantity": "segregation energy of the lowest state, in eV (negative where it's bound)", "methods_and_checks": ["Each migration barrier counts from the lowest state in its own cell, so a boundary that binds the mover can have a higher one than the crystal and still carry more. A migration barrier leaves out the cost of forming the defect. Antisites weren't sought beside a guest, while one of the host's own defects stands for any small group that was found with that atom less or more. Too few measurements could be compared to pass or fail our migration barriers in conducting compounds. The mean error of r²SCAN was 1.56 eV for 3 loosely measured activation energies of guests in films of TiN (205% of their size, with all of ours too high). Such measurements disagree widely, and a film may have open gaps between its grains."], "members": [{"member": "Σ3 (112)[1-10] symmetric tilt boundary"}, {"member": "Σ5 (310)[001] symmetric tilt boundary"}, {"member": "Σ9 (221)[1-10] symmetric tilt boundary"}]}, {"quantity": "migration barrier in the easiest direction less the perfect crystal's, in eV", "methods_and_checks": ["Each migration barrier counts from the lowest state in its own cell, so a boundary that binds the mover can have a higher one than the crystal and still carry more. A migration barrier leaves out the cost of forming the defect. Antisites weren't sought beside a guest, while one of the host's own defects stands for any small group that was found with that atom less or more. Too few measurements could be compared to pass or fail our migration barriers in conducting compounds. The mean error of r²SCAN was 1.56 eV for 3 loosely measured activation energies of guests in films of TiN (205% of their size, with all of ours too high). Such measurements disagree widely, and a film may have open gaps between its grains."], "members": [{"member": "Σ3 (112)[1-10] symmetric tilt boundary"}, {"member": "Σ5 (310)[001] symmetric tilt boundary"}, {"member": "Σ9 (221)[1-10] symmetric tilt boundary"}]}, {"quantity": "activation energy of that mover's dilute flux in the easiest direction less the perfect crystal's, in eV (with the segregation energy counted)", "methods_and_checks": ["Each migration barrier counts from the lowest state in its own cell, so a boundary that binds the mover can have a higher one than the crystal and still carry more. A migration barrier leaves out the cost of forming the defect. Antisites weren't sought beside a guest, while one of the host's own defects stands for any small group that was found with that atom less or more. Too few measurements could be compared to pass or fail our migration barriers in conducting compounds. The mean error of r²SCAN was 1.56 eV for 3 loosely measured activation energies of guests in films of TiN (205% of their size, with all of ours too high). Such measurements disagree widely, and a film may have open gaps between its grains."], "members": [{"member": "Σ3 (112)[1-10] symmetric tilt boundary"}, {"member": "Σ5 (310)[001] symmetric tilt boundary"}, {"member": "Σ9 (221)[1-10] symmetric tilt boundary"}]}]}